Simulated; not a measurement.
{"formula": "SrBi(BF4)F6", "space_group": "P2_1/c", "property": "Bader charges", "method": {"name": "r²SCAN, with Bader's analysis of the density", "program": "our DFT code", "known_error": "In our tests on over 100 crystals, our DFT code's and VASP's mean charges of an element differed by 0.01 e in the median, and by about 0.3 e at most, in perchlorates, where our DFT code's match a calculation with all the electrons."}, "notes": ["Sites are numbered by element in the order of the structure's list, and are given only where an element's atoms differ by 0.05 e or more.", "A Bader charge is not an oxidation state: in a salt it's usually smaller, and in an alloy it also counts how the atoms share the space.", "Our own script averages the atoms' charges, and gives any maximum of the density on a bond between two like atoms of a non-metal or metalloid to those atoms.", "The values leave out spin–orbit coupling.", "The remaining notes are on the crystal's structure and ground state.", "The gap of a halide in r²SCAN is typically 25 to 35% too narrow, by our tests."], "structure": {"cell": {"a": 8.761, "b": 10.22, "c": 8.697, "beta": 89.36}, "sites": [["Sr", "4e", 0.1883, 0.0293, 0.2542], ["Bi", "4e", 0.3209, 0.056, 0.7407], ["B", "4e", 0.0615, 0.747, 0.4991], ["F", "4e", -0.0045, 0.1664, 0.1171], ["F", "4e", 0.062, 0.1922, 0.4258], ["F", "4e", 0.0933, 0.0523, 0.7128], ["F", "4e", 0.1427, 0.6695, 0.6021], ["F", "4e", 0.1582, 0.6571, 0.938], ["F", "4e", 0.2868, 0.0672, 0.9698], ["F", "4e", 0.3206, 0.2476, 0.2333], ["F", "4e", 0.3347, 0.636, 0.2492], ["F", "4e", 0.3448, 0.0605, 0.5102], ["F", "4e", 0.4516, 0.5657, 0.7299]], "relaxed_in": "r²SCAN", "starting_structure": "a guess, made by putting other elements into another crystal's structure, and relaxing or resizing it with learned potentials"}, "values": {"mean_charges_e": {"Sr": 1.79, "Bi": 3.04, "B": 2.53, "F": -0.74}, "charges_of_unlike_sites_e": {"F1": -0.86, "F2": -0.86, "F3": -0.67, "F4": -0.85, "F5": -0.85, "F6": -0.67, "F7": -0.66, "F8": -0.6, "F9": -0.66, "F10": -0.67}, "mean_basin_volumes_Å3": {"Sr": 16.1, "Bi": 11.6, "B": 1.0, "F": 15.6}}, "ground_state": {"method": "r²SCAN", "program": "our DFT code", "energy_above_hull_meV_per_atom": 0, "magnetic_order": "none"}, "notes_on_the_results": {"notes": ["The basins leave out 5% of the cell, where the density is under 0.001 electrons per bohr³."]}, "run_times": {"this_property": ["Our DFT code, r²SCAN single point with Bader charges (52 atoms, 54 k-points): 46 s on 16 vCPUs (AMD EPYC)."]}}